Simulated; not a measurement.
{"series": "Wet etching by NH₂O⁻, with 3 further water molecules: Si–H, with SiH₃ or GeH₃ on the centre", "what_changes": "the number of GeH₃ groups on the centre", "about": "These values are gathered from the members' own records, and the series may have further members that aren't given here. A pair of members is compared in the methods that have both. The methods disagree on it if two put it in opposite orders, each by more than any stated margin, and it's otherwise too close to tell if one is within that margin. Signs are counted likewise. A percentage is null where the mean size is within the margin. Agreement between methods doesn't show that they're right.", "quantities": [{"quantity": "the free-energy barrier at 25 °C, in kJ/mol, as the largest rise from the separate reactants, their complex or an intermediate", "methods_and_checks": ["Each cluster is a free molecule, whose name gives the bond that breaks after a dash, or as atoms 1 and 2 of its SMILES, and one step's rate isn't a film's etch rate. The functionals' values are def2-TZVPD single points by PySCF 2.15.1, in SMD water unless another continuum is named, on B3LYP-D4's structures, which a learned potential proposed, and with B3LYP-D4's vibrations. Any CCSD(T) is Psi4 1.11's DLPNO, with MP2's correction to the basis limit and ωB97M-V's solvation. The separate reactants are the cluster alone, and the etchant with its waters, each at 1 mol/L but for water, which is pure. Every method's barrier is along the path whose top is the lowest found by ωB97M-V, though it may start from a minimum beside that path, and every method's highest free energy is on that same path, which needn't be the lowest by the other methods. These calculations missed their check against measurements. ωB97M-V's barriers are 13 kJ/mol (17%) off on average for molecules in water, and order 49 of 53 clearly different pairs rightly, but its differences are about as far off as the measured ones are large. Against films' etch rates it's 27 kJ/mol (30%) off for Si, Ge and their compounds, and 44 (54%) too low for metals' oxides. It orders only 24 of 35 clear pairs of films rightly, and wrongly makes nitride faster than silica in dilute HF, and Ge slower than Si in H₂O₂."], "members": [{"member": "Si(SiH₃)₃–H", "note": "Associative.", "ωB97M-V": 84.2, "PBE0-D3(BJ)": 85.6, "r²SCAN-D4": 76.5, "LC-ωPBE-D3(BJ)": 89.6, "CCSD(T)": 99.5, "ωB97M-V in C-PCM": 85.9}, {"member": "Si(GeH₃)₃–H", "note": "Associative. Its record lists a doubt.", "ωB97M-V": 83.8, "PBE0-D3(BJ)": 80.7, "r²SCAN-D4": 73.8, "LC-ωPBE-D3(BJ)": 85.6}]}, {"quantity": "the path's highest free energy above the separate reactants at 25 °C, in kJ/mol", "methods_and_checks": ["Each cluster is a free molecule, whose name gives the bond that breaks after a dash, or as atoms 1 and 2 of its SMILES, and one step's rate isn't a film's etch rate. The functionals' values are def2-TZVPD single points by PySCF 2.15.1, in SMD water unless another continuum is named, on B3LYP-D4's structures, which a learned potential proposed, and with B3LYP-D4's vibrations. Any CCSD(T) is Psi4 1.11's DLPNO, with MP2's correction to the basis limit and ωB97M-V's solvation. The separate reactants are the cluster alone, and the etchant with its waters, each at 1 mol/L but for water, which is pure. Every method's barrier is along the path whose top is the lowest found by ωB97M-V, though it may start from a minimum beside that path, and every method's highest free energy is on that same path, which needn't be the lowest by the other methods. These calculations missed their check against measurements. ωB97M-V's barriers are 13 kJ/mol (17%) off on average for molecules in water, and order 49 of 53 clearly different pairs rightly, but its differences are about as far off as the measured ones are large. Against films' etch rates it's 27 kJ/mol (30%) off for Si, Ge and their compounds, and 44 (54%) too low for metals' oxides. It orders only 24 of 35 clear pairs of films rightly, and wrongly makes nitride faster than silica in dilute HF, and Ge slower than Si in H₂O₂."], "members": [{"member": "Si(SiH₃)₃–H", "ωB97M-V": 84.2, "PBE0-D3(BJ)": 85.6, "r²SCAN-D4": 76.5, "LC-ωPBE-D3(BJ)": 89.6, "CCSD(T)": 99.5, "ωB97M-V in C-PCM": 85.9}, {"member": "Si(GeH₃)₃–H", "ωB97M-V": 83.8, "PBE0-D3(BJ)": 80.7, "r²SCAN-D4": 73.8, "LC-ωPBE-D3(BJ)": 85.6}]}]}